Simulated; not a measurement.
{"material": "amorphous Si₄₆Al₄₄Ti₁₀ oxynitride with 21% N", "family": "silicate, aluminate and oxynitride glasses", "design": {"Al": 44, "Mg": 0, "Sr": 0, "La": 0, "Y": 0, "Sc": 0, "Ta": 0, "Ti": 10, "nitrogen": 21}, "nominal_atomic_percent": {"Si": 17.62, "Al": 16.85, "Ti": 3.83, "O": 48.74, "N": 12.96}, "method": "One small cell of this glass, which a learned potential quenched from the melt. r²SCAN in the DFT code relaxed the atoms without spin, in a cell whose volume the potential had set, and HSE06 was run on the result. A gap lies between a cell's highest filled and lowest empty levels at Γ, so tail and defect states count. The formation energy is from the elements' crystals and O₂ and N₂ molecules, with no correction. The quench is many orders of magnitude faster than any real melt's, and the glass has no hydrogen or pores, so a deposited film may be denser or lighter. This composition may crystallise, unmix or lose nitrogen when it is really melted.", "check_against_measurements": "None of these values has been checked against measurements.", "atoms_in_the_cell": {"Al": 14, "N": 10, "O": 40, "Si": 14, "Ti": 3}, "shows_crystalline_order": false, "formation_energy_ev_per_atom": -2.583, "r2scan_gap_ev": 2.945, "hse06_gap_ev": 4.09, "relaxation": {"converged": true, "steps": 7, "energy_change_ev": -0.115, "largest_force_left_ev_per_angstrom": 0.026}, "structure_from_the_learned_potential": {"cubic_cell_side_angstrom": 10.063, "positions_angstrom": {"Al": [[0.271, 0.934, 9.64], [8.586, 3.282, 0.594], [0.402, 6.655, 1.8], [5.115, 6.974, 4.76], [7.807, 0.877, 8.75], [6.189, 8.324, 9.595], [0.523, 5.547, 5.277], [8.939, 4.999, 7.796], [6.364, 1.061, 1.254], [2.564, 8.172, 4.151], [5.936, 5.714, 7.582], [9.549, 8.194, 9.248], [1.504, 9.132, 1.693], [5.672, 4.253, 4.659]], "N": [[9.005, 8.541, 5.832], [2.651, 9.809, 3.068], [6.311, 5.564, 0.708], [6.723, 1.634, 7.508], [9.451, 2.85, 2.174], [4.214, 7.811, 3.249], [5.603, 4.012, 8.5], [5.391, 7.386, 8.218], [4.878, 0.768, 2.249], [2.188, 2.864, 2.095]], "O": [[8.758, 1.269, 5.908], [0.337, 0.434, 1.299], [4.463, 1.331, 9.102], [1.385, 7.179, 5.411], [0.541, 7.951, 0.557], [7.909, 7.522, 9.722], [8.949, 6.018, 5.01], [2.575, 4.228, 6.3], [0.532, 5.22, 7.132], [6.83, 2.825, 0.659], [3.318, 9.135, 8.07], [6.685, 7.611, 5.066], [1.023, 9.737, 5.97], [8.565, 3.54, 7.07], [9.23, 9.847, 8.823], [5.329, 5.454, 5.941], [5.505, 5.572, 3.48], [1.316, 7.68, 2.868], [7.754, 6.239, 7.215], [0.876, 4.374, 4.083], [3.071, 9.463, 0.612], [3.871, 7.846, 5.81], [4.186, 2.298, 6.766], [5.305, 8.249, 1.098], [4.428, 3.55, 0.857], [2.89, 6.436, 7.784], [7.846, 0.724, 2.064], [2.132, 4.233, 9.042], [9.815, 0.4, 3.755], [2.383, 1.828, 4.851], [3.376, 5.903, 1.158], [6.68, 0.007, 9.82], [8.669, 4.901, 9.657], [0.948, 4.993, 1.543], [6.91, 3.12, 5.085], [0.408, 7.66, 7.902], [8.753, 6.338, 1.848], [1.841, 1.029, 9.037], [9.03, 2.092, 9.47], [4.241, 3.288, 4.326]], "Si": [[5.766, 4.049, 0.132], [4.174, 9.265, 2.146], [5.245, 2.341, 7.985], [3.899, 7.722, 7.485], [3.272, 2.917, 5.608], [9.332, 1.152, 2.412], [8.042, 7.129, 5.711], [9.569, 0.037, 5.311], [2.122, 5.036, 7.654], [7.879, 6.1, 0.545], [3.222, 0.239, 9.2], [7.686, 2.439, 6.327], [0.533, 8.218, 6.413], [0.791, 3.713, 2.628]], "Ti": [[4.888, 6.475, 1.92], [3.242, 1.621, 3.138], [2.724, 4.217, 0.764]]}}, "structure_relaxed_by_dft": {"cubic_cell_side_angstrom": 10.063, "positions_angstrom": {"Al": [[0.265, 0.945, 9.633], [8.585, 3.282, 0.607], [0.418, 6.66, 1.798], [5.118, 6.97, 4.755], [7.793, 0.875, 8.756], [6.171, 8.308, 9.595], [0.508, 5.536, 5.278], [8.932, 4.985, 7.782], [6.361, 1.051, 1.264], [2.571, 8.193, 4.17], [5.918, 5.693, 7.58], [9.561, 8.207, 9.256], [1.521, 9.145, 1.713], [5.676, 4.25, 4.654]], "N": [[8.99, 8.529, 5.838], [2.664, 9.817, 3.089], [6.31, 5.583, 0.693], [6.72, 1.626, 7.512], [9.454, 2.851, 2.18], [4.233, 7.819, 3.237], [5.582, 4.004, 8.487], [5.389, 7.374, 8.207], [4.891, 0.779, 2.266], [2.199, 2.859, 2.089]], "O": [[8.762, 1.267, 5.922], [0.345, 0.438, 1.297], [4.446, 1.338, 9.094], [1.369, 7.175, 5.417], [0.559, 7.96, 0.558], [7.922, 7.524, 9.715], [8.933, 5.994, 5.027], [2.609, 4.239, 6.298], [0.539, 5.207, 7.136], [6.823, 2.833, 0.652], [3.332, 9.133, 8.079], [6.679, 7.606, 5.052], [0.998, 9.726, 5.983], [8.571, 3.523, 7.072], [9.224, 9.852, 8.822], [5.317, 5.456, 5.931], [5.504, 5.569, 3.47], [1.329, 7.687, 2.871], [7.734, 6.214, 7.219], [0.893, 4.401, 4.064], [3.071, 9.489, 0.624], [3.868, 7.859, 5.803], [4.201, 2.29, 6.742], [5.295, 8.248, 1.095], [4.434, 3.592, 0.868], [2.903, 6.435, 7.778], [7.861, 0.707, 2.026], [2.167, 4.227, 9.044], [9.789, 0.385, 3.758], [2.369, 1.849, 4.837], [3.344, 5.926, 1.234], [6.666, 10.056, 9.817], [8.679, 4.895, 9.658], [0.945, 4.988, 1.522], [6.899, 3.113, 5.098], [0.412, 7.665, 7.905], [8.76, 6.334, 1.842], [1.83, 1.018, 9.018], [9.02, 2.093, 9.478], [4.246, 3.287, 4.317]], "Si": [[5.771, 4.067, 0.111], [4.206, 9.278, 2.171], [5.234, 2.325, 7.969], [3.903, 7.725, 7.476], [3.281, 2.923, 5.593], [9.329, 1.145, 2.406], [8.02, 7.127, 5.713], [9.552, 0.025, 5.319], [2.134, 5.03, 7.648], [7.884, 6.106, 0.539], [3.215, 0.238, 9.201], [7.679, 2.429, 6.325], [0.515, 8.21, 6.41], [0.804, 3.718, 2.614]], "Ti": [[4.878, 6.475, 1.947], [3.255, 1.625, 3.147], [2.742, 4.227, 0.774]]}}, "run_times": ["a learned potential's quench at 7 K/ps in LAMMPS, 4 melts to a run, 4 runs (402 atoms): 4,048 to 4,157 s each on 4 vCPUs (AMD EPYC).", "a learned potential's quench of 6 small cells in LAMMPS (81 atoms): 260 s on 4 vCPUs (AMD EPYC).", "r²SCAN relaxation, 6 runs (81 atoms): 37 to 94 s each on 16 vCPUs (AMD EPYC, Intel Xeon).", "r²SCAN single point, 6 runs (81 atoms): 5 to 10 s each on 16 vCPUs (AMD EPYC).", "HSE06 single point, 6 runs (81 atoms): 13 to 24 s each on 16 vCPUs (AMD EPYC)."]}